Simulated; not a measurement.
{"material": "amorphous Y₄₃Al₃₅Si₁₂La₁₀ oxide", "family": "silicate, aluminate and oxynitride glasses", "design": {"Al": 35, "Mg": 0, "Sr": 0, "La": 10, "Y": 43, "Sc": 0, "Ta": 0, "Ti": 0, "nitrogen": 0}, "nominal_atomic_percent": {"Y": 16.8, "Al": 13.67, "Si": 4.69, "La": 3.91, "O": 60.94}, "method": "One small cell of this glass, which a learned potential quenched from the melt. r²SCAN in the DFT code relaxed the atoms without spin, in a cell whose volume the potential had set, and HSE06 was run on the result. A gap lies between a cell's highest filled and lowest empty levels at Γ, so tail and defect states count. The formation energy is from the elements' crystals and O₂ and N₂ molecules, with no correction. The quench is many orders of magnitude faster than any real melt's, and the glass has no hydrogen or pores, so a deposited film may be denser or lighter. This composition may crystallise or unmix when it is really melted.", "check_against_measurements": "None of these values has been checked against measurements.", "atoms_in_the_cell": {"Al": 11, "La": 3, "O": 50, "Si": 4, "Y": 14}, "shows_crystalline_order": false, "formation_energy_ev_per_atom": -3.452, "r2scan_gap_ev": 3.968, "hse06_gap_ev": 4.991, "relaxation": {"converged": true, "steps": 6, "energy_change_ev": -0.075, "largest_force_left_ev_per_angstrom": 0.039}, "structure_from_the_learned_potential": {"cubic_cell_side_angstrom": 10.343, "positions_angstrom": {"Al": [[7.368, 7.597, 7.552], [4.391, 6.768, 4.784], [1.321, 7.427, 0.436], [3.246, 1.37, 3.449], [1.762, 0.853, 6.321], [10.281, 2.67, 0.717], [1.157, 0.036, 2.248], [4.994, 5.538, 7.509], [0.134, 6.732, 8.385], [7.475, 7.741, 0.239], [5.271, 1.627, 1.267]], "La": [[6.694, 0.098, 8.669], [5.396, 10.019, 5.096], [9.365, 9.564, 5.642]], "O": [[4.282, 5.447, 5.866], [6.007, 6.869, 4.092], [5.086, 1.136, 3.008], [10.187, 0.939, 1.184], [7.766, 6.049, 0.344], [4.382, 9.47, 8.987], [9.538, 4.238, 5.95], [3.783, 1.266, 0.438], [9.096, 7.379, 7.508], [1.44, 4.488, 4.73], [1.929, 2.695, 7.05], [1.99, 0.359, 8.07], [3.629, 3.237, 3.453], [0.205, 6.173, 10.05], [8.428, 4.304, 3.407], [7.494, 3.081, 8.011], [3.468, 6.379, 8.17], [8.811, 8.913, 0.338], [1.386, 9.349, 5.902], [0.691, 2.36, 9.513], [8.298, 1.536, 3.556], [9.062, 0.522, 8.051], [5.26, 5.519, 9.432], [4.005, 8.253, 5.638], [5.918, 3.246, 1.311], [8.291, 6.947, 3.046], [7.099, 9.041, 6.551], [3.237, 6.555, 3.525], [1.015, 6.721, 2.082], [2.917, 9.858, 2.881], [0.955, 5.644, 7.261], [0.084, 1.391, 5.774], [8.811, 3.505, 0.425], [2.986, 4.459, 10.274], [7.229, 9.212, 3.734], [4.925, 3.629, 7.559], [3.177, 7.046, 0.366], [1.142, 8.119, 8.889], [1.512, 1.578, 3.083], [10.337, 9.48, 3.29], [10.262, 6.644, 4.985], [3.256, 1.16, 5.274], [6.268, 8.081, 1.584], [6.607, 6.128, 6.994], [6.535, 0.555, 0.669], [5.966, 1.364, 6.682], [6.591, 3.658, 5.471], [6.757, 8.139, 9.069], [0.589, 3.775, 1.948], [1.57, 9.23, 0.816]], "Si": [[6.913, 7.751, 3.059], [6.297, 2.939, 6.903], [3.674, 5.826, 9.71], [0.461, 5.313, 5.763]], "Y": [[2.798, 2.382, 9.088], [6.713, 2.962, 3.374], [6.964, 4.202, 9.993], [2.911, 8.619, 7.622], [2.497, 4.838, 2.336], [0.174, 10.097, 9.501], [8.34, 10.274, 2.049], [9.851, 2.59, 7.597], [3.306, 3.544, 5.606], [7.945, 5.642, 5.057], [1.594, 7.99, 3.934], [3.953, 9.292, 0.741], [9.431, 5.519, 1.648], [10.142, 2.767, 3.956]]}}, "structure_relaxed_by_dft": {"cubic_cell_side_angstrom": 10.343, "positions_angstrom": {"Al": [[7.372, 7.585, 7.548], [4.388, 6.771, 4.786], [1.334, 7.422, 0.427], [3.226, 1.369, 3.463], [1.762, 0.855, 6.319], [10.303, 2.663, 0.722], [1.151, 0.04, 2.266], [5.008, 5.528, 7.505], [0.139, 6.748, 8.386], [7.465, 7.732, 0.216], [5.24, 1.626, 1.299]], "La": [[6.749, 0.08, 8.701], [5.397, 10.03, 5.099], [9.353, 9.608, 5.641]], "O": [[4.308, 5.443, 5.86], [6.012, 6.878, 4.101], [5.074, 1.149, 3.043], [10.197, 0.933, 1.191], [7.8, 6.05, 0.325], [4.367, 9.474, 8.997], [9.537, 4.248, 5.959], [3.743, 1.27, 0.481], [9.099, 7.392, 7.522], [1.435, 4.505, 4.741], [1.914, 2.698, 7.059], [2.004, 0.361, 8.063], [3.587, 3.235, 3.443], [0.217, 6.172, 10.044], [8.431, 4.297, 3.391], [7.497, 3.061, 8.022], [3.477, 6.372, 8.154], [8.769, 8.951, 0.284], [1.362, 9.365, 5.896], [0.703, 2.324, 9.515], [8.3, 1.526, 3.583], [9.097, 0.52, 8.028], [5.271, 5.514, 9.435], [4.002, 8.265, 5.637], [5.918, 3.232, 1.322], [8.28, 6.943, 3.021], [7.106, 9.036, 6.553], [3.247, 6.559, 3.516], [1.024, 6.72, 2.075], [2.894, 9.865, 2.909], [0.966, 5.684, 7.242], [0.085, 1.414, 5.776], [8.822, 3.472, 0.414], [2.994, 4.468, 10.264], [7.197, 9.217, 3.695], [4.922, 3.614, 7.568], [3.178, 7.043, 0.349], [1.15, 8.13, 8.899], [1.484, 1.566, 3.135], [10.306, 9.471, 3.27], [10.227, 6.636, 4.978], [3.256, 1.171, 5.29], [6.263, 8.061, 1.567], [6.627, 6.112, 6.99], [6.487, 0.54, 0.695], [5.97, 1.348, 6.716], [6.6, 3.639, 5.486], [6.735, 8.122, 9.054], [0.6, 3.77, 1.951], [1.576, 9.222, 0.835]], "Si": [[6.902, 7.744, 3.045], [6.296, 2.926, 6.918], [3.689, 5.832, 9.694], [0.451, 5.327, 5.765]], "Y": [[2.805, 2.377, 9.068], [6.722, 2.955, 3.386], [6.974, 4.194, 10.008], [2.904, 8.618, 7.625], [2.52, 4.85, 2.303], [0.218, 10.113, 9.5], [8.34, 10.266, 2.032], [9.853, 2.589, 7.604], [3.281, 3.559, 5.592], [7.96, 5.654, 5.026], [1.594, 8.005, 3.912], [3.971, 9.283, 0.743], [9.457, 5.522, 1.637], [10.137, 2.786, 3.966]]}}, "run_times": ["a learned potential's quench at 7 K/ps in LAMMPS, 4 melts to a run, 4 runs (399 to 402 atoms): 4,035 to 4,088 s each on 4 vCPUs (AMD EPYC).", "a learned potential's quench of 6 small cells in LAMMPS (82 atoms): 194 s on 4 vCPUs (AMD EPYC).", "r²SCAN relaxation, 6 runs (79 to 82 atoms): 37 to 96 s each on 16 vCPUs (AMD EPYC).", "r²SCAN single point, 6 runs (79 to 82 atoms): 10 to 28 s each on 16 vCPUs (AMD EPYC, Intel Xeon).", "HSE06 single point, 6 runs (79 to 82 atoms): 23 to 27 s each on 16 vCPUs (AMD EPYC, Intel Xeon)."]}